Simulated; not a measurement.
{"formula": "Gd4CoAt5", "space_group": "P-1", "property": "band gap", "method": {"name": "HSE06, without phonons or spin–orbit coupling", "program": "dft", "known_error": "In our tests on 44 magnetic insulators of 3d metals, HSE06 missed the measured gap, mostly an edge of absorption, by 0.7 eV on average, and was usually too wide."}, "notes": ["Whether the gap is direct is judged in the zone of the magnetic cell, which is twice as large as the crystal's primitive cell and folds its bands.", "HSE06 can hold up moments and open a false gap in a compound that is really a metal, as many with one d electron or a mixed valence are.", "HSE06 with spin–orbit coupling isn't set up here for magnets.", "Spin–orbit coupling, which is left out, may change this gap.", "The remaining notes are on the crystal's structure and ground state.", "Nearly all the compounds of At from which the hull is built are copies of like elements' compounds, so a missing competing phase is likelier than usual.", "Spin–orbit coupling, left out unless a result names it, is strong in At. In our r²SCAN tests it raised four astatides' formation energies by 0.2 eV per At atom, lowered KAtF₄'s by as much, and narrowed the astatides' gaps by up to 0.9 eV.", "r²SCAN+rVV10 can give a metal moments that are too large, or that the real one lacks, and can choose the wrong order."], "caution": "The crystal's structure or ground state is in some doubt; see the notes after the results.", "values": {"band_gap_eV": 0.27, "gap_type": "direct", "least_direct_gap_eV": 0.27, "band_gap_with_spin_orbit_eV": null}, "structure": {"cell": {"a": 4.228, "b": 8.993, "c": 9.883, "alpha": 102.69, "beta": 102.18, "gamma": 91.17}, "sites": [["Gd", "2i", 0.1342, 0.0681, 0.2696], ["Gd", "2i", 0.472, 0.2037, 0.0004], ["Co", "1a", 0, 0, 0], ["At", "1c", 0, 0.5, 0], ["At", "2i", 0.3206, 0.6529, 0.6585], ["At", "2i", 0.3363, 0.1772, 0.6518]], "relaxed_in": "r²SCAN+rVV10", "starting_structure": "a guess, made by putting other elements into another crystal's structure, with its cell estimated from like compounds, by learned potentials and a fit to DFT's volumes"}, "ground_state": {"method": "r²SCAN+rVV10", "program": "dft", "energy_above_hull_meV_per_atom": 0, "band_gap_eV": 0.0, "band_gap_with_spin_orbit_eV": 0.0, "magnetic_order": "antiferromagnetic", "kind_of_order_is_decided_in_this_method": false}, "notes_on_the_results": {"notes": ["The remaining notes are on the crystal's structure and ground state.", "The crystal's relaxation began in space group C2/m with 10 atoms in the primitive cell, and didn't keep that symmetry.", "The magnetic order is undecided, since the lowest states are too close to rank with confidence.", "Against the structure on which the magnetic orders were first compared, the lowest one's relaxation strains the crystal by up to 1.1% and shifts atoms by up to 0.12 Å.", "The ground state's bands, in r²SCAN+rVV10, touch or overlap only slightly, and that functional can close a real gap."]}, "run_times": {"this_property": ["HSE06 single point with band energies, 3 runs (20 atoms, 12 k-points, spin-polarised): from 2.6 min to 3.6 min (both of those: bands at 6 k-points) on 32 vCPUs (Intel Xeon), summing to 9.3 min.", "PBEsol+U single point, 2 runs (20 atoms, 6 k-points, spin-polarised): 56 to 63 s each on 4 vCPUs (Intel Xeon).", "PBEsol+U search for the lowest filling of the orbitals (20 atoms, 6 k-points, spin-polarised, light settings): 2.3 min on 4 vCPUs (Intel Xeon).", "Together these used 5.2 vCPU-hours."]}}